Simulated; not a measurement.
{"formula": "Ca2Sb3", "space_group": "Pnna", "property": "plasma frequency and Fermi velocity", "method": {"name": "r²SCAN+rVV10", "program": "The DFT code and BoltzTraP2 26.3.1", "known_error": "In our tests on 28 metals, its plasma frequencies missed the measured ones by 13% in the median and were mostly too high, most of all in the magnets Fe and FeSn, at 1.7 and 2.6 times the measured."}, "notes": ["BoltzTraP2 interpolated the bands from 462 irreducible k-points. The sums over the Fermi surface are at 300 K, without spin–orbit coupling. The plasma frequency is Drude's, unscreened. All electrons are taken to have one mean free path λ, which isn't calculated. Correlations that make electrons heavier are left out."], "values": {"plasma_frequency_eV": 3.61, "rms_fermi_velocity_1e5_m_per_s": 8.54, "resistivity_times_mean_free_path_1e-16_ohm_m2": 33.3, "lowest_plasma_frequency_eV": 1.39, "highest_plasma_frequency_eV": 4.34, "resistivity_times_mean_free_path_along_best_axis_1e-16_ohm_m2": 23.4, "resistivity_times_mean_free_path_along_worst_axis_1e-16_ohm_m2": 169}, "structure": {"cell": {"a": 14.552, "b": 6.433, "c": 6.232}, "sites": [["Ca", "4c", 0.25, 0, 0.0627], ["Ca", "4d", -0.0006, 0.25, 0.25], ["Sb", "4d", 0.4248, 0.25, 0.25], ["Sb", "8e", 0.1549, 0.0668, 0.5804]], "relaxed_in": "r²SCAN+rVV10", "starting_structure": "a guess, made by putting other elements into another crystal's structure, and relaxing or resizing it with learned potentials"}, "ground_state": {"method": "r²SCAN+rVV10", "program": "dft", "energy_above_hull_meV_per_atom": 0, "magnetic_order": "none"}, "notes_on_the_results": {"notes": ["The plasma frequency is 4.34 eV along b, 4.28 along c and 1.39 along a, with a root mean square of 3.61. On their own k-mesh, these sums have 0.20 states per eV and atom at the Fermi level.", "The resistivity times λ is 23.4 × 10⁻¹⁶ Ω m² along b, 24.2 along c and 169 along a, with a harmonic mean of 33.3."]}, "run_times": {"this_property": ["r²SCAN+rVV10 single point with band energies, 7 runs (20 atoms, 80 k-points): from 16 s (bands at 36 k-points) to 83 s (bands at 320 k-points) on 16 vCPUs, summing to 5.8 min.", "BoltzTraP2, band interpolation and Boltzmann transport, 4 runs (20 atoms): from 3 s (4 bands, 36 irreducible k-points) to 4 s (5 bands, 462 irreducible k-points) on 4 vCPUs (AMD EPYC), summing to 15 s.", "Together these used 94 vCPU-minutes."]}}